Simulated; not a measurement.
{"material": "R-3m NaScO₂(10-14) on Pmn2₁ Cu₂CdSiS₄(110)", "family": "junctions of semiconductors and insulators", "design": {"substrate": "Cu2CdSiS4", "film": "NaScO2", "fit": 1}, "method": "One abrupt interface between two stoichiometric slabs in vacuum, at 0 K, with the film strained to the substrate. Indices are on the axes of each space group's standard setting. Each crystal was relaxed beforehand in r²SCAN+rVV10 in VASP. The learned potential PET-MAD ranked its faces and endings, and with D3 chose the arrangement, and but for magnetic metals and some other magnets set the film's thinning and inner displacements and each slab's far face, which DFT holds as they are. r²SCAN+rVV10 in our DFT code (PAW, 480 eV, dipole correction) relaxed up to 6 Å on each side of the interface, and the same atoms of each slab alone, for up to three pairs of endings. The values are those of the pair with the highest work of separation less the cost of its two cuts, which is the potential's less what the bare slabs gain in DFT. Band edges are those of the unstrained bulk crystals in HSE06, plus any spin–orbit shift from r²SCAN in VASP, lined up by the atoms' potentials in each slab's middle, and followed to the interface along any field there.", "check_against_measurements": {"summary": "The valence offsets were compared with published measurements on 103 pairs, whatever face was measured, and the conduction offsets on 40, many of them derived from measured gaps. They were 0.91 and 0.93 eV off (root mean square). Half of the valence offsets were within 0.38 eV, but 19 missed by over 1 eV, and the worst by 3.9 eV. Sorted afterwards, those with a face that is said to be made neutral by a partly filled plane, or with a warning of a field, did no better than predicting no change, and those with a gap of over 6 eV were about 1.2 eV off. The work and the dipole are unchecked. About a fifth of the library was added after this comparison: most of its magnets, ordered alloys and semimetals, every crystal of over 24 atoms, and those with Pr, Nd or a noble gas.", "properties": {"valence offset": {"bar": "missed, with a mean error in a change of 0.92 eV, against a bar of 0.35 and 1.76 for predicting no change", "least_change_taken_as_resolved": "0.95 eV"}, "conduction offset": {"bar": "missed, with a mean error in a change of 0.70 eV, against a bar of 0.35 and 1.42 for predicting no change", "least_change_taken_as_resolved": "0.95 eV"}}}, "known_limit": "Our DFT code often warns that a k-mesh, which is shifted off Γ, lacks the crystal's symmetry. For 107 bulk crystals with that warning, the HSE06 gaps were within 0.1 eV of VASP's. Its effect on the slabs is untested.", "warnings": ["Nothing tests how far the two crystals would react in time, or whether this interface could be grown. Other faces, endings or oxygen contents can give very different values."], "substrate": {"formula": "Cu2CdSiS4", "space_group": "Pmn2_1", "lattice_lengths_A": [7.579, 6.415, 6.223], "face": "(110)", "cells_in_the_ending": 1, "outer_planes_before_relaxing": "CdS, CuS at 0.4 Å, CuS at 1.2 Å, SiS at 1.7 Å", "on_the_relaxed_bare_face": "each element's outermost atom lies at a depth of 0.0 Å for S, 0.6 Å for Cd, 0.9 Å for Cu and 1.6 Å for Si", "hse06_gap_eV": 2.36, "r2scan_rvv10_gap_without_spin_orbit_coupling_eV": 1.44, "spin_orbit_coupling_included": true, "bare_ionisation_energy_eV": 5.71, "bare_electron_affinity_eV": 3.36}, "film": {"formula": "NaScO2", "space_group": "R-3m", "lattice_lengths_A": [3.155, 3.155, 16.061], "face": "(10-14)", "cells_in_the_ending": 1, "outer_planes_before_relaxing": "NaScO₂, NaScO₂ at 2.4 Å", "on_the_relaxed_bare_face": "each element's outermost atom lies at a depth of 0.0 Å for Na, 0.0 Å for O and 0.2 Å for Sc", "note": "The lattice lengths are the unstrained crystal's, and the bare levels the strained film's.", "hse06_gap_eV": 5.79, "r2scan_rvv10_gap_without_spin_orbit_coupling_eV": 4.54, "spin_orbit_coupling_included": false, "bare_ionisation_energy_eV": 6.04, "bare_electron_affinity_eV": 0.25}, "fit": "3 cells of NaScO₂(10-14) on 1 of Cu₂CdSiS₄(110), with [20-2-1] along [001], in 61.8 Å² and 176 atoms; the film is strained by +4.9% and −3.9% in the plane and +0.0% along its normal", "values": {"valence_offset_eV": -1.32, "conduction_offset_eV": 2.11, "work_of_separation_J_per_m2": 0.52, "shortest_distance_across_A": 2.22, "interface_dipole_eV": -1.0, "alignment": "straddling (type I), with the lower conduction edge in Cu₂CdSiS₄ and the higher valence edge in Cu₂CdSiS₄"}, "standard_errors": {}, "definitions": {"valence_offset_eV": "The film's valence edge less the substrate's.", "conduction_offset_eV": "The film's conduction edge less the substrate's.", "work_of_separation_J_per_m2": "The energy to part the interface into two relaxed slabs, with the film still strained.", "shortest_distance_across_A": "The shortest distance between an atom of the substrate and one of the film.", "interface_dipole_eV": "How far joining raises the film's levels against the substrate's, from where a common vacuum level puts them."}, "search": ["the learned potential PET-MAD, with D3's dispersion, relaxed 32 placings, and has a work of separation of 0.59 J/m² for this one", "Cu₂CdSiS₄ ends, before relaxing and in one cell of its face, in CdS, CuS at 0.4 Å, CuS at 1.2 Å, SiS at 1.7 Å", "NaScO₂ ends, before relaxing and in one cell of its face, in NaScO₂, NaScO₂ at 2.4 Å"], "other_endings": [], "bonding": "shortest distance across 2.22 Å (O–Cd, the film's atom first); contacts within 1.17 times their covalent radii and 0.7 Å of both atoms' shortest: O–Cd 1.6 per nm² at 2.22 Å, Sc–S 1.6 per nm² at 2.79 Å, Na–S 1.6 per nm² at 2.86 Å", "structure": {"cell_A": [[6.223, 0.0, 0.0], [0.0, 9.93, 0.0], [0.0, 0.0, 56.0]], "symbols": "Cd S Cu S Cu S Si S S Si S Cu S Cu S Cd Cd S Cu S Cu S Si S S Si S Cu S Cu S Cd Cd S Cu S Cu S Si S S Si S Cu S Cu S Cd Cd S Cu S Cu S Si S S Si S Cu S Cu S Cd Cd S Cu S Cu S Si S S Si S Cu S Cu S Cd O Na Sc O O Na Sc O O Na Sc O O Na Sc O O Na Sc O O Na Sc O O Na Sc O O Na Sc O O Na Sc O O Na Sc O O Na Sc O O Na Sc O O Na Sc O O Na Sc O O Na Sc O O Na Sc O O Na Sc O O Na Sc O O Na Sc O O Na Sc O O Na Sc O O Na Sc O O Na Sc O O Na Sc O", "substrate_atoms": 80, "positions_from_the_learned_potential_A": [[5.97, 6.71, 7.74], [3.62, 6.31, 7.11], [3.0, 8.23, 8.07], [0.9, 8.89, 7.6], [5.93, 3.0, 8.91], [3.85, 3.04, 8.22], [3.15, 4.96, 8.7], [0.99, 4.84, 8.82], [4.17, 9.62, 9.33], [0.08, 9.47, 9.48], [0.94, 1.44, 9.87], [3.24, 1.72, 9.94], [3.93, 5.66, 10.61], [6.22, 5.88, 10.62], [0.59, 8.07, 11.04], [3.14, 8.04, 11.08], [0.01, 2.33, 12.07], [3.71, 2.28, 12.1], [3.11, 4.46, 12.4], [0.84, 4.69, 12.45], [6.22, 8.81, 13.13], [3.95, 8.9, 13.35], [3.15, 0.93, 13.66], [1.02, 0.81, 13.8], [4.13, 5.45, 14.19], [0.04, 5.33, 14.33], [0.84, 7.29, 14.65], [3.11, 7.38, 14.87], [3.95, 1.57, 15.54], [6.22, 1.8, 15.59], [0.59, 3.99, 15.91], [3.13, 3.95, 15.97], [0.02, 8.1, 16.92], [3.71, 8.05, 16.98], [3.11, 0.32, 17.3], [0.84, 0.55, 17.35], [6.22, 4.67, 18.02], [3.95, 4.76, 18.24], [3.15, 6.72, 18.56], [1.02, 6.6, 18.7], [4.13, 1.3, 19.09], [0.04, 1.18, 19.23], [0.84, 3.14, 19.54], [3.11, 3.23, 19.76], [3.95, 7.35, 20.44], [6.22, 7.58, 20.49], [0.59, 9.78, 20.81], [3.13, 9.73, 20.86], [0.02, 3.95, 21.82], [3.71, 3.91, 21.87], [3.11, 6.1, 22.19], [0.84, 6.33, 22.25], [6.22, 0.52, 22.92], [3.95, 0.61, 23.14], [3.15, 2.57, 23.45], [1.02, 2.45, 23.6], [4.13, 7.09, 23.98], [0.04, 6.97, 24.13], [0.84, 8.93, 24.44], [3.11, 9.02, 24.66], [3.95, 3.21, 25.33], [6.22, 3.44, 25.39], [0.59, 5.62, 25.7], [3.09, 5.54, 25.65], [0.07, 9.81, 26.71], [3.74, 9.76, 26.74], [3.11, 2.04, 27.2], [0.82, 2.29, 27.17], [0.09, 6.2, 27.85], [4.01, 6.34, 27.87], [3.25, 8.3, 28.23], [1.12, 8.18, 28.43], [4.07, 2.92, 29.11], [0.02, 2.99, 29.05], [0.73, 4.89, 29.61], [2.85, 4.78, 28.97], [4.15, 8.76, 30.09], [6.21, 9.54, 29.74], [0.56, 1.58, 30.54], [3.07, 1.02, 30.55], [2.22, 2.19, 48.86], [0.44, 0.54, 48.89], [3.46, 0.54, 48.65], [4.92, 8.81, 48.61], [3.64, 0.54, 46.65], [1.9, 2.19, 46.5], [5.06, 2.19, 46.54], [0.18, 0.54, 46.37], [5.12, 2.18, 44.41], [3.39, 0.54, 44.27], [0.28, 0.54, 44.27], [1.66, 8.83, 44.13], [0.37, 0.53, 42.15], [4.87, 2.2, 42.01], [1.75, 2.2, 42.01], [3.13, 0.56, 41.87], [1.85, 2.18, 39.89], [0.12, 0.54, 39.75], [3.23, 0.54, 39.75], [4.61, 8.83, 39.61], [3.33, 0.53, 37.63], [1.6, 2.19, 37.49], [4.72, 2.19, 37.5], [6.09, 0.54, 37.37], [4.8, 2.19, 35.4], [3.09, 0.55, 35.24], [6.17, 0.54, 35.24], [1.38, 8.8, 35.1], [0.07, 0.47, 33.23], [4.54, 8.76, 32.9], [1.44, 2.27, 33.06], [2.8, 0.61, 32.74], [2.22, 5.5, 48.86], [0.44, 3.84, 48.89], [3.46, 3.85, 48.65], [4.92, 2.19, 48.61], [3.64, 3.85, 46.65], [1.9, 5.5, 46.5], [5.06, 5.5, 46.54], [0.18, 3.85, 46.37], [5.12, 5.49, 44.41], [3.39, 3.85, 44.27], [0.28, 3.85, 44.27], [1.66, 2.21, 44.13], [0.37, 3.84, 42.15], [4.87, 5.51, 42.01], [1.75, 5.51, 42.01], [3.13, 3.87, 41.87], [1.85, 5.49, 39.89], [0.12, 3.85, 39.75], [3.23, 3.85, 39.75], [4.61, 2.21, 39.61], [3.33, 3.84, 37.63], [1.6, 5.5, 37.5], [4.71, 5.5, 37.51], [6.09, 3.85, 37.36], [4.8, 5.51, 35.42], [3.08, 3.86, 35.25], [6.15, 3.87, 35.24], [1.35, 2.2, 35.1], [0.04, 3.87, 33.19], [4.58, 2.27, 32.95], [1.51, 5.5, 33.06], [2.75, 3.84, 32.89], [2.22, 8.81, 48.86], [0.44, 7.15, 48.89], [3.46, 7.16, 48.65], [4.92, 5.5, 48.61], [3.64, 7.16, 46.65], [1.9, 8.81, 46.5], [5.06, 8.81, 46.54], [0.18, 7.16, 46.37], [5.12, 8.8, 44.41], [3.39, 7.16, 44.27], [0.28, 7.16, 44.27], [1.66, 5.52, 44.13], [0.37, 7.15, 42.15], [4.87, 8.82, 42.01], [1.75, 8.82, 42.01], [3.13, 7.18, 41.87], [1.85, 8.8, 39.89], [0.12, 7.16, 39.75], [3.23, 7.16, 39.75], [4.61, 5.52, 39.61], [3.33, 7.15, 37.63], [1.6, 8.81, 37.49], [4.71, 8.82, 37.5], [6.1, 7.16, 37.35], [4.81, 8.81, 35.4], [3.08, 7.14, 35.26], [6.14, 7.14, 35.24], [1.34, 5.5, 35.1], [0.06, 7.17, 33.15], [4.55, 5.52, 32.65], [1.47, 8.75, 33.11], [2.75, 7.14, 32.93]], "relaxed_positions_A": [[5.97, 6.71, 7.74], [3.62, 6.31, 7.11], [3.0, 8.23, 8.07], [0.9, 8.89, 7.6], [5.93, 3.0, 8.91], [3.85, 3.04, 8.22], [3.15, 4.96, 8.7], [0.99, 4.84, 8.82], [4.17, 9.62, 9.33], [0.08, 9.47, 9.48], [0.94, 1.44, 9.87], [3.24, 1.72, 9.94], [3.93, 5.66, 10.61], [6.22, 5.88, 10.62], [0.59, 8.07, 11.04], [3.14, 8.04, 11.08], [0.01, 2.33, 12.07], [3.71, 2.28, 12.1], [3.11, 4.46, 12.4], [0.84, 4.69, 12.45], [6.22, 8.81, 13.13], [3.95, 8.9, 13.35], [3.15, 0.93, 13.66], [1.02, 0.81, 13.8], [4.13, 5.45, 14.19], [0.04, 5.33, 14.33], [0.84, 7.29, 14.65], [3.11, 7.38, 14.87], [3.95, 1.57, 15.54], [6.22, 1.8, 15.59], [0.59, 3.99, 15.91], [3.13, 3.95, 15.97], [0.02, 8.1, 16.92], [3.71, 8.05, 16.98], [3.11, 0.32, 17.3], [0.84, 0.55, 17.35], [6.22, 4.67, 18.02], [3.95, 4.76, 18.24], [3.15, 6.72, 18.56], [1.02, 6.6, 18.7], [4.13, 1.3, 19.09], [0.04, 1.18, 19.23], [0.84, 3.14, 19.54], [3.11, 3.23, 19.76], [3.95, 7.35, 20.44], [6.22, 7.58, 20.49], [0.59, 9.78, 20.81], [3.13, 9.73, 20.86], [0.02, 3.95, 21.82], [3.71, 3.91, 21.87], [3.11, 6.1, 22.19], [0.84, 6.33, 22.25], [6.22, 0.52, 22.92], [3.95, 0.61, 23.14], [3.15, 2.57, 23.45], [1.02, 2.45, 23.6], [4.13, 7.09, 23.98], [0.04, 6.97, 24.13], [0.84, 8.93, 24.44], [3.11, 9.02, 24.66], [3.95, 3.21, 25.33], [6.22, 3.44, 25.39], [0.58, 5.62, 25.7], [3.09, 5.55, 25.66], [0.04, 9.78, 26.71], [3.71, 9.74, 26.74], [3.09, 2.04, 27.17], [0.81, 2.25, 27.16], [0.04, 6.22, 27.84], [3.98, 6.33, 27.89], [3.22, 8.29, 28.25], [1.08, 8.18, 28.44], [4.06, 2.87, 29.07], [0.02, 2.95, 29.04], [0.72, 4.87, 29.55], [2.84, 4.73, 28.95], [4.1, 8.77, 30.11], [6.17, 9.54, 29.74], [0.55, 1.58, 30.56], [3.07, 1.06, 30.59], [2.25, 2.2, 48.9], [0.47, 0.54, 48.94], [3.49, 0.55, 48.7], [4.95, 8.82, 48.66], [3.67, 0.54, 46.7], [1.94, 2.2, 46.55], [5.09, 2.2, 46.58], [0.21, 0.55, 46.41], [5.15, 2.19, 44.46], [3.42, 0.55, 44.32], [0.31, 0.55, 44.32], [1.69, 8.84, 44.17], [0.4, 0.54, 42.2], [4.9, 2.2, 42.06], [1.79, 2.21, 42.06], [3.17, 0.56, 41.91], [1.88, 2.19, 39.94], [0.15, 0.55, 39.8], [3.26, 0.55, 39.8], [4.64, 8.84, 39.66], [3.36, 0.54, 37.68], [1.62, 2.2, 37.53], [4.74, 2.2, 37.54], [6.12, 0.54, 37.4], [4.82, 2.2, 35.44], [3.1, 0.56, 35.27], [6.18, 0.54, 35.27], [1.39, 8.81, 35.13], [0.08, 0.48, 33.26], [4.55, 8.77, 32.94], [1.45, 2.29, 33.1], [2.81, 0.62, 32.76], [2.25, 5.51, 48.9], [0.47, 3.85, 48.94], [3.49, 3.86, 48.7], [4.95, 2.2, 48.66], [3.67, 3.85, 46.7], [1.94, 5.51, 46.55], [5.09, 5.51, 46.58], [0.21, 3.86, 46.41], [5.15, 5.5, 44.46], [3.42, 3.86, 44.32], [0.31, 3.86, 44.32], [1.69, 2.22, 44.17], [0.4, 3.85, 42.2], [4.9, 5.51, 42.06], [1.79, 5.52, 42.06], [3.17, 3.87, 41.91], [1.88, 5.5, 39.94], [0.15, 3.86, 39.8], [3.26, 3.86, 39.8], [4.64, 2.22, 39.66], [3.36, 3.85, 37.68], [1.62, 5.51, 37.54], [4.74, 5.51, 37.55], [6.12, 3.86, 37.4], [4.82, 5.52, 35.45], [3.1, 3.87, 35.28], [6.17, 3.88, 35.28], [1.36, 2.21, 35.13], [0.05, 3.88, 33.22], [4.59, 2.28, 32.99], [1.52, 5.52, 33.1], [2.76, 3.85, 32.92], [2.25, 8.82, 48.9], [0.47, 7.16, 48.94], [3.49, 7.17, 48.7], [4.95, 5.51, 48.66], [3.67, 7.16, 46.7], [1.94, 8.82, 46.55], [5.09, 8.82, 46.58], [0.21, 7.16, 46.41], [5.15, 8.81, 44.46], [3.42, 7.17, 44.32], [0.31, 7.17, 44.32], [1.69, 5.53, 44.17], [0.4, 7.16, 42.2], [4.9, 8.82, 42.06], [1.79, 8.83, 42.06], [3.17, 7.18, 41.91], [1.88, 8.81, 39.94], [0.15, 7.17, 39.8], [3.26, 7.17, 39.8], [4.64, 5.53, 39.66], [3.36, 7.16, 37.68], [1.62, 8.82, 37.53], [4.74, 8.83, 37.54], [6.12, 7.17, 37.39], [4.82, 8.81, 35.44], [3.1, 7.15, 35.29], [6.16, 7.15, 35.27], [1.36, 5.51, 35.13], [0.07, 7.18, 33.18], [4.56, 5.53, 32.72], [1.48, 8.76, 33.13], [2.76, 7.15, 32.96]], "largest_force_eV_per_A": 0.074}, "run_times": ["structure search with the learned potential PET-MAD and D3 (176 atoms): 216 s on 16 vCPUs (Intel Xeon).", "r²SCAN+rVV10 potentials and edges of a bulk crystal in our DFT code, 2 runs (4 to 16 atoms): 4 to 8 s each on 16 vCPUs (AMD EPYC).", "HSE06 band edges of a bulk crystal in our DFT code, 2 runs (4 to 16 atoms): 6 to 22 s each on 16 vCPUs (AMD EPYC).", "r²SCAN+rVV10 relaxation of a slab in our DFT code, 3 runs (80 to 176 atoms): 75 to 1,504 s each on 16 vCPUs (Intel Xeon).", "r²SCAN+rVV10 single point of a slab in our DFT code, 3 runs (80 to 176 atoms): 56 to 338 s each on 16 vCPUs (Intel Xeon)."]}